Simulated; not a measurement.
{"series": "Selective deposition: ZrCp(NMe₂)₃ [(cyclopentadienyl)tris(dimethylamido)zirconium] on a layer of SiMe₃(NMe₂) [(dimethylamino)trimethylsilane] on each surface", "what_changes": "the surface", "about": "These values are gathered from the members' own records, and the series may have further members that aren't given here. A pair of members is compared in the methods that have both. The methods disagree on it if two put it in opposite orders, each by more than any stated margin, and it's otherwise too close to tell if one is within that margin. Signs are counted likewise. A percentage is null where the mean size is within the margin. Agreement between methods doesn't show that they're right.", "quantities": [{"quantity": "the whole precursor's adsorption energy on the full layer, in eV", "methods_and_checks": ["Plane-wave PAW DFT on slabs in the DFT code. Learned potentials proposed the structures, r²SCAN+rVV10 converged them, and any other method is a single point on those. Energies have no zero-point terms. Each member has the fastest of its searched reactions, by transition-state theory at 250 °C and 10 Pa, so the sort can change along the series. A product can fall back until its by-product leaves, or until a further step uses it up, which is assumed to take a second. An H atom that splits off an arriving molecule on a metal is assumed not to return. The layer is one packing in a small periodic cell, on an ideal slab, and a missing molecule repeats in every cell. A real layer has a range of gaps, and boundaries and dirt, and can spread aside to make room. A co-reactant can also change it, as by hydrolysing a silane's remaining ligands. So these numbers don't say whether a real film grows. No barrier in a layer has been checked against a measurement. Forty cases on layers were searched again, from another seed and with twice the effort. In r²SCAN+rVV10, 76 bound states moved by 0.06 eV on average (5% of the binding), and three were lower by 0.2 to 0.9 eV. 126 reactions' tops moved by 0.15 eV (13% of their mean distance from the gas's level): 12 were lower by 0.2 to 1.3 eV, and 14 higher by 0.2 to 1.0. So the fastest rate at 250 °C moved over a hundredfold on 17 of 75 faces. Both searches share their potentials and their rules for sites, and can miss the same path. These are calculated steps on ideal slabs, and no forecast of whether or where a film grows, even where the methods agree. A rule that we built on such steps called 22 of 50 published cases of selective deposition rightly (44%), where always saying “no selectivity” gets 25."], "members": [{"member": "amorphous HfO₂ with 6.7 OH per nm²", "r²SCAN+rVV10": -0.78, "rev-vdW-DF2": -0.67, "optB88-vdW": -1.09, "HSE06-D3(BJ)": -0.9, "ωB97M-V": -0.92}, {"member": "amorphous SiO₂ with 4.1 OH per nm²", "r²SCAN+rVV10": -0.67, "rev-vdW-DF2": -0.6, "optB88-vdW": -0.95, "HSE06-D3(BJ)": -0.74, "ωB97M-V": -0.78}, {"member": "bare W(110)", "r²SCAN+rVV10": -0.77, "rev-vdW-DF2": -0.67, "optB88-vdW": -0.99}], "agreement": {"margin": 0.1, "all methods": {"on_each_member's_sign": {"agree": 3, "disagree": 0}, "on_each_pair's_order": {"agree": 0, "disagree": 0, "too_close_to_tell": 3}}, "rev-vdW-DF2 against r²SCAN+rVV10": {"on_each_member's_sign": {"agree": 3, "disagree": 0}, "on_each_pair's_order": {"agree": 0, "disagree": 0, "too_close_to_tell": 3}, "mean_difference": 0.0933, "mean_absolute_difference_as_percent_of_the_mean_size": 12.6, "mean_absolute_difference_in_changes_between_members_as_percent_of_their_mean_size": null}, "optB88-vdW against r²SCAN+rVV10": {"on_each_member's_sign": {"agree": 3, "disagree": 0}, "on_each_pair's_order": {"agree": 1, "disagree": 0, "too_close_to_tell": 2}, "mean_difference": -0.27, "mean_absolute_difference_as_percent_of_the_mean_size": 36.5, "mean_absolute_difference_in_changes_between_members_as_percent_of_their_mean_size": null}, "HSE06-D3(BJ) against r²SCAN+rVV10": {"on_each_member's_sign": {"agree": 2, "disagree": 0}, "on_each_pair's_order": {"agree": 1, "disagree": 0}, "mean_difference": -0.095, "mean_absolute_difference_as_percent_of_the_mean_size": 13.1, "mean_absolute_difference_in_changes_between_members_as_percent_of_their_mean_size": 45.5}, "ωB97M-V against r²SCAN+rVV10": {"on_each_member's_sign": {"agree": 2, "disagree": 0}, "on_each_pair's_order": {"agree": 1, "disagree": 0}, "mean_difference": -0.125, "mean_absolute_difference_as_percent_of_the_mean_size": 17.2, "mean_absolute_difference_in_changes_between_members_as_percent_of_their_mean_size": 27.3}}}, {"quantity": "the energy of the fastest reaction's top on the full layer, from the reactants, in eV", "methods_and_checks": ["Plane-wave PAW DFT on slabs in the DFT code. Learned potentials proposed the structures, r²SCAN+rVV10 converged them, and any other method is a single point on those. Energies have no zero-point terms. Each member has the fastest of its searched reactions, by transition-state theory at 250 °C and 10 Pa, so the sort can change along the series. A product can fall back until its by-product leaves, or until a further step uses it up, which is assumed to take a second. An H atom that splits off an arriving molecule on a metal is assumed not to return. The layer is one packing in a small periodic cell, on an ideal slab, and a missing molecule repeats in every cell. A real layer has a range of gaps, and boundaries and dirt, and can spread aside to make room. A co-reactant can also change it, as by hydrolysing a silane's remaining ligands. So these numbers don't say whether a real film grows. No barrier in a layer has been checked against a measurement. Forty cases on layers were searched again, from another seed and with twice the effort. In r²SCAN+rVV10, 76 bound states moved by 0.06 eV on average (5% of the binding), and three were lower by 0.2 to 0.9 eV. 126 reactions' tops moved by 0.15 eV (13% of their mean distance from the gas's level): 12 were lower by 0.2 to 1.3 eV, and 14 higher by 0.2 to 1.0. So the fastest rate at 250 °C moved over a hundredfold on 17 of 75 faces. Both searches share their potentials and their rules for sites, and can miss the same path. These are calculated steps on ideal slabs, and no forecast of whether or where a film grows, even where the methods agree. A rule that we built on such steps called 22 of 50 published cases of selective deposition rightly (44%), where always saying “no selectivity” gets 25."], "members": [{"member": "amorphous HfO₂ with 6.7 OH per nm²", "note": "O–H* + ZrCp(NMe₂)₃ → O–Zr(C₅H₅)(NMe₂)₂* + HNMe₂. Somewhere on its path other bonds changed too, or an inhibitor was pushed up.", "r²SCAN+rVV10": 1.21, "rev-vdW-DF2": 1.38, "optB88-vdW": 0.85, "HSE06-D3(BJ)": 1.22, "ωB97M-V": 1.1}, {"member": "bare W(110)", "note": "ZrCp(NMe₂)₃ → C₁₁H₂₂N₃Zr* + H*, by C–H scission. Its product has a ZrC₁₁H₂₂N₃ with no bond to the face or the layer. Whether that would stay wasn't calculated.", "r²SCAN+rVV10": 0.72, "rev-vdW-DF2": 0.96, "optB88-vdW": 0.71}], "agreement": {"margin": 0.1, "all methods": {"on_each_member's_sign": {"agree": 2, "disagree": 0}, "on_each_pair's_order": {"agree": 1, "disagree": 0}}, "rev-vdW-DF2 against r²SCAN+rVV10": {"on_each_member's_sign": {"agree": 2, "disagree": 0}, "on_each_pair's_order": {"agree": 1, "disagree": 0}, "mean_difference": 0.205, "mean_absolute_difference_as_percent_of_the_mean_size": 21.2, "mean_absolute_difference_in_changes_between_members_as_percent_of_their_mean_size": 14.3}, "optB88-vdW against r²SCAN+rVV10": {"on_each_member's_sign": {"agree": 2, "disagree": 0}, "on_each_pair's_order": {"agree": 1, "disagree": 0}, "mean_difference": -0.185, "mean_absolute_difference_as_percent_of_the_mean_size": 19.2, "mean_absolute_difference_in_changes_between_members_as_percent_of_their_mean_size": 71.4}}}, {"quantity": "the whole precursor's adsorption energy on the layer with one molecule missing, in eV", "methods_and_checks": ["Plane-wave PAW DFT on slabs in the DFT code. Learned potentials proposed the structures, r²SCAN+rVV10 converged them, and any other method is a single point on those. Energies have no zero-point terms. Each member has the fastest of its searched reactions, by transition-state theory at 250 °C and 10 Pa, so the sort can change along the series. A product can fall back until its by-product leaves, or until a further step uses it up, which is assumed to take a second. An H atom that splits off an arriving molecule on a metal is assumed not to return. The layer is one packing in a small periodic cell, on an ideal slab, and a missing molecule repeats in every cell. A real layer has a range of gaps, and boundaries and dirt, and can spread aside to make room. A co-reactant can also change it, as by hydrolysing a silane's remaining ligands. So these numbers don't say whether a real film grows. No barrier in a layer has been checked against a measurement. Forty cases on layers were searched again, from another seed and with twice the effort. In r²SCAN+rVV10, 76 bound states moved by 0.06 eV on average (5% of the binding), and three were lower by 0.2 to 0.9 eV. 126 reactions' tops moved by 0.15 eV (13% of their mean distance from the gas's level): 12 were lower by 0.2 to 1.3 eV, and 14 higher by 0.2 to 1.0. So the fastest rate at 250 °C moved over a hundredfold on 17 of 75 faces. Both searches share their potentials and their rules for sites, and can miss the same path. These are calculated steps on ideal slabs, and no forecast of whether or where a film grows, even where the methods agree. A rule that we built on such steps called 22 of 50 published cases of selective deposition rightly (44%), where always saying “no selectivity” gets 25."], "members": [{"member": "amorphous HfO₂ with 6.7 OH per nm²", "r²SCAN+rVV10": -1.14, "rev-vdW-DF2": -0.99, "optB88-vdW": -1.44, "HSE06-D3(BJ)": -1.31, "ωB97M-V": -1.29}, {"member": "amorphous SiO₂ with 4.1 OH per nm²", "r²SCAN+rVV10": -0.74, "rev-vdW-DF2": -0.7, "optB88-vdW": -1.04, "HSE06-D3(BJ)": -0.85, "ωB97M-V": -0.83}, {"member": "bare W(110)", "r²SCAN+rVV10": -2.16, "rev-vdW-DF2": -1.78, "optB88-vdW": -1.79}], "agreement": {"margin": 0.1, "all methods": {"on_each_member's_sign": {"agree": 3, "disagree": 0}, "on_each_pair's_order": {"agree": 3, "disagree": 0}}, "rev-vdW-DF2 against r²SCAN+rVV10": {"on_each_member's_sign": {"agree": 3, "disagree": 0}, "on_each_pair's_order": {"agree": 3, "disagree": 0}, "mean_difference": 0.19, "mean_absolute_difference_as_percent_of_the_mean_size": 14.1, "mean_absolute_difference_in_changes_between_members_as_percent_of_their_mean_size": 23.9}, "optB88-vdW against r²SCAN+rVV10": {"on_each_member's_sign": {"agree": 3, "disagree": 0}, "on_each_pair's_order": {"agree": 3, "disagree": 0}, "mean_difference": -0.0767, "mean_absolute_difference_as_percent_of_the_mean_size": 24.0, "mean_absolute_difference_in_changes_between_members_as_percent_of_their_mean_size": 47.2}, "HSE06-D3(BJ) against r²SCAN+rVV10": {"on_each_member's_sign": {"agree": 2, "disagree": 0}, "on_each_pair's_order": {"agree": 1, "disagree": 0}, "mean_difference": -0.14, "mean_absolute_difference_as_percent_of_the_mean_size": 14.9, "mean_absolute_difference_in_changes_between_members_as_percent_of_their_mean_size": 15.0}, "ωB97M-V against r²SCAN+rVV10": {"on_each_member's_sign": {"agree": 2, "disagree": 0}, "on_each_pair's_order": {"agree": 1, "disagree": 0}, "mean_difference": -0.12, "mean_absolute_difference_as_percent_of_the_mean_size": 12.8, "mean_absolute_difference_in_changes_between_members_as_percent_of_their_mean_size": 15.0}}}, {"quantity": "the energy of the fastest reaction's top on the layer with one molecule missing, from the reactants, in eV", "methods_and_checks": ["Plane-wave PAW DFT on slabs in the DFT code. Learned potentials proposed the structures, r²SCAN+rVV10 converged them, and any other method is a single point on those. Energies have no zero-point terms. Each member has the fastest of its searched reactions, by transition-state theory at 250 °C and 10 Pa, so the sort can change along the series. A product can fall back until its by-product leaves, or until a further step uses it up, which is assumed to take a second. An H atom that splits off an arriving molecule on a metal is assumed not to return. The layer is one packing in a small periodic cell, on an ideal slab, and a missing molecule repeats in every cell. A real layer has a range of gaps, and boundaries and dirt, and can spread aside to make room. A co-reactant can also change it, as by hydrolysing a silane's remaining ligands. So these numbers don't say whether a real film grows. No barrier in a layer has been checked against a measurement. Forty cases on layers were searched again, from another seed and with twice the effort. In r²SCAN+rVV10, 76 bound states moved by 0.06 eV on average (5% of the binding), and three were lower by 0.2 to 0.9 eV. 126 reactions' tops moved by 0.15 eV (13% of their mean distance from the gas's level): 12 were lower by 0.2 to 1.3 eV, and 14 higher by 0.2 to 1.0. So the fastest rate at 250 °C moved over a hundredfold on 17 of 75 faces. Both searches share their potentials and their rules for sites, and can miss the same path. These are calculated steps on ideal slabs, and no forecast of whether or where a film grows, even where the methods agree. A rule that we built on such steps called 22 of 50 published cases of selective deposition rightly (44%), where always saying “no selectivity” gets 25."], "members": [{"member": "amorphous HfO₂ with 6.7 OH per nm²", "note": "O–H* + ZrCp(NMe₂)₃ → O–Zr(C₅H₅)(NMe₂)₂* + HNMe₂.", "r²SCAN+rVV10": -0.55, "rev-vdW-DF2": -0.19, "optB88-vdW": -0.68, "HSE06-D3(BJ)": -0.67, "ωB97M-V": -0.74}, {"member": "amorphous SiO₂ with 4.1 OH per nm²", "note": "O–H* + ZrCp(NMe₂)₃ → O–Zr(C₅H₅)(NMe₂)₂* + HNMe₂. ", "rev-vdW-DF2": -0.47, "optB88-vdW": -0.85, "HSE06-D3(BJ)": -0.6, "ωB97M-V": -0.68}, {"member": "bare W(110)", "note": "ZrCp(NMe₂)₃ → C₁₁H₂₂N₃Zr* + H*, by C–H scission.", "r²SCAN+rVV10": -1.86, "rev-vdW-DF2": -1.35, "optB88-vdW": -1.33}]}]}